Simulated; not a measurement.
{"formula": "PtSc7Cl12", "space_group": "R-3", "property": "band gap", "method": {"name": "HSE06, without phonons or spin–orbit coupling, but for the values that name the coupling", "program": "dft", "known_error": "We have no test on such magnets, and in our tests on 44 magnetic insulators of 3d metals HSE06 missed the measured gap by 0.7 eV on average."}, "notes": ["The least direct gap is taken within one spin.", "That is with the moments along c, and is only an estimate, since a magnet's band edges may be other states in the two methods.", "Coordinates of k are in the reciprocal axes of the conventional cell.", "The remaining notes are on the crystal's structure and ground state.", "r²SCAN can choose the wrong magnetic order, or give one to a crystal that really has none."], "caution": "The crystal's structure or ground state is in some doubt; see the notes after the results.", "values": {"band_gap_eV": 1.19, "gap_type": "indirect", "valence_top_at": "zone-boundary point k = (0, 1, 0.5)", "conduction_bottom_at": "zone-boundary point k = (0.5, 0.5, 0)", "least_direct_gap_eV": 1.28, "least_direct_gap_at": "zone-boundary point k = (0.5, 0.5, 0)", "band_gap_with_spin_orbit_eV": 1.19, "sizes_of_the_largest_moments_within_atomic_spheres_μB": {"Sc": 0.6}}, "structure": {"cell": {"a": 13.426, "c": 9.17}, "sites": [["Pt", "3a", 0, 0, 0], ["Sc", "3b", 0, 0, 0.5], ["Sc", "18f", 0.045, 0.1713, 0.8418], ["Cl", "18f", 0.0238, 0.5841, 0.6578], ["Cl", "18f", 0.048, 0.175, 0.3373]], "relaxed_in": "r²SCAN", "starting_structure": "a guess, made by putting other elements into another crystal's structure, and relaxing or resizing it with learned potentials"}, "ground_state": {"method": "r²SCAN", "program": "dft", "energy_above_hull_meV_per_atom": 0, "band_gap_eV": 0.31, "band_gap_with_spin_orbit_eV": 0.3, "magnetic_order": "ferromagnetic", "kind_of_order_is_decided_in_this_method": false}, "notes_on_the_results": {"notes": ["Both edges belong to the majority spin.", "Spin–orbit coupling doesn't change the gap in r²SCAN on this structure, and so is taken not to change HSE06's.", "The coupling changes the ground state's gap by at most a third, and on average narrows its direct gaps by under a third of the least one, so the bands are taken not to be inverted by it.", "The remaining notes are on the crystal's structure and ground state.", "The magnetic order is undecided, since the lowest states are too close to rank with confidence. The spins lie 8.3 Å or more apart and hardly couple, so they would be paramagnetic at all but the lowest temperatures."]}, "run_times": {"this_property": ["HSE06 single point with band energies (20 atoms, 3×3×3 k-mesh, bands at 3 k-points, spin-polarised): 81 s on 16 vCPUs (Intel Xeon)."]}}